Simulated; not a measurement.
{"formula": "Tl3OAt", "space_group": "P6_3/mmc", "property": "orbital make-up of the electronic states", "method": {"name": "r²SCAN+rVV10, with Löwdin's projections of the states", "program": "our DFT code", "known_error": "In our tests on 61 crystals, our DFT code and VASP agreed within 0.05 eV on a centre and 1 point on a share nine times in ten, but another choice of orbitals often changes a share by 10 to 60% of itself, and typically moves a centre by 0.1 eV, or by 0.3 for an early metal's d and 0.7 for a metal's p."}, "notes": ["Our DFT code projects the states on free atoms' orbitals, made orthogonal by Löwdin's method, and our own script averages over energy, so counts and shares are approximate.", "A shell's centre is the mean energy of the middle 80% of its filled states, over all its element's atoms, and its marks are the means around their 10% and 90% points. Its count includes its share of the bonds, so a formally empty shell has one too.", "What a shell has below the lowest energy that is counted, as in the 2s bands of N, O and F, is left out, so its count can be short.", "Energies are from the valence-band top, and states are counted down to −12 eV, or −17 for Tl 6s. A shell may have gaps between its marks, so its centre is a mean and needn't be a level. Weight in a distant band can pull a mark far out, and the centre too.", "The shares of the highest filled and the lowest empty state are means over any states that are degenerate with them. Those within 0.3 eV can differ, since a flatter band nearby can outweigh that state.", "The rest of the states lies in shells that aren't named, such as most elements' outer s, or in no orbital, as between the atoms.", "These states are calculated without spin–orbit coupling, which would split At 6p and Tl 6p, and could mix or swap the make-up of the band edges.", "The remaining notes are on the crystal's structure and ground state.", "Nearly all the compounds of At from which the hull is built are copies of like elements' compounds, so a missing competing phase is likelier than usual.", "Spin–orbit coupling, left out unless a result names it, is strong in At. In our r²SCAN tests it raised four astatides' formation energies by 0.2 eV per At atom, lowered KAtF₄'s by as much, and narrowed the astatides' gaps by up to 0.9 eV.", "The ground state's two gaps alone don't show whether spin–orbit coupling has inverted the bands.", "The gap in r²SCAN+rVV10 is typically 20 to 30% too narrow, by our tests.", "With spin–orbit coupling a gap in r²SCAN+rVV10 is usually too narrow, unless the bands are inverted, so it needn't be nearer the real one than the gap without."], "structure": {"cell": {"a": 7.251, "c": 6.414}, "sites": [["Tl", "6h", 0.8417, 0.6834, 0.25], ["O", "2a", 0, 0, 0], ["At", "2c", "1/3", "2/3", 0.25]], "relaxed_in": "r²SCAN+rVV10", "starting_structure": "a guess, made by putting other elements into another crystal's structure, with its cell estimated from like compounds, by learned potentials and a fit to DFT's volumes"}, "values": {"filled_shells": {"Tl 6s": {"electrons_per_atom": 1.7, "centre_eV": -4.3, "lower_mark_eV": -6.1, "upper_mark_eV": -0.8}, "Tl 6p": {"electrons_per_atom": 0.9, "centre_eV": -3.01, "lower_mark_eV": -5.9, "upper_mark_eV": -0.9}, "O 2p": {"electrons_per_atom": 4.9, "centre_eV": -2.14, "lower_mark_eV": -5.5, "upper_mark_eV": -0.7}, "At 6p": {"electrons_per_atom": 5.1, "centre_eV": -2.0, "lower_mark_eV": -4.0, "upper_mark_eV": -0.7}}, "shares_within_0.3_eV_of_the_valence_band_top_percent": {"O 2p": 37, "Tl 6s": 35, "At 6p": 15, "Tl 6p": 12, "the rest": 1}, "shares_within_0.3_eV_of_the_conduction_band_bottom_percent": {"Tl 6p": 79, "O 2p": 4, "Tl 6s": 3, "At 6p": 2, "the rest": 11}, "shares_of_the_highest_filled_state_percent": {"Tl 6s": 38, "O 2p": 37, "At 6p": 16, "Tl 6p": 8, "the rest": 1}, "shares_of_the_lowest_empty_state_percent": {"Tl 6p": 84, "Tl 6s": 3, "At 6p": 1, "the rest": 12}}, "ground_state": {"method": "r²SCAN+rVV10", "program": "our DFT code", "energy_above_hull_meV_per_atom": 0, "magnetic_order": "none"}, "run_times": {"this_property": ["Our DFT code, r²SCAN+rVV10 single point with density of states (10 atoms, 4×4×4 k-mesh, 9×9×9 k-mesh for the density of states): 22 s on 16 vCPUs (Intel Xeon)."]}}